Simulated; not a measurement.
{"material": "Fm-3m InTe(100) on I4/mmm Ca₄Sb₂O(001)", "family": "metals on semiconductors and insulators", "design": {"substrate": "Ca4Sb2O", "film": "InTe", "fit": 1}, "method": "One abrupt interface between two stoichiometric slabs in vacuum, at 0 K, with the film strained to the substrate. Indices are on the axes of each space group's standard setting. Each crystal was relaxed beforehand in r²SCAN+rVV10 in VASP. The learned potential PET-MAD ranked its faces and endings, and with D3 chose the arrangement, and but for magnetic metals and some other magnets set the film's thinning and inner displacements and each slab's far face, which DFT holds as they are. r²SCAN+rVV10 in our DFT code (PAW, 480 eV, dipole correction) relaxed up to 6 Å on each side of the interface, and the same atoms of each slab alone, for up to three pairs of endings. The values are those of the pair with the highest work of separation less the cost of its two cuts, which is the potential's less what the bare slabs gain in DFT. Band edges are those of the unstrained bulk crystals in HSE06, plus any spin–orbit shift from r²SCAN in VASP, lined up by the atoms' potentials in each slab's middle, and followed to the interface along any field there.", "check_against_measurements": {"summary": "The barriers were compared with published measurements on 249 pairs, whatever face was measured and with a pair's two barriers related by its measured gap, and were 0.45 eV off for electrons and 0.53 for holes (root mean square), with the largest misses on wide gaps. Their differences between two substrates under one metal beat predicting none, though for electrons only narrowly without the gaps of over 5 eV, but those between two metals on one substrate didn't: they were 0.44 eV off against 0.38, though 70% of those measured at 0.2 eV or more had the right sign. The works were compared with those of 62 pairs, mostly from liquid drops on ceramics or glass and then raised by 28% (the median by which the solid metals' calculated surface energies exceed their liquids' measured surface tensions), and were 0.76 J/m² too high on average, most of all on nitrides, SiC and diamond, and their differences were worse than predicting none (1.04 against 0.54 J/m²). The dipole is unchecked. Where two metals' barriers were calculated to differ by 0.65 eV or more, the measured difference was typically a third of that, so a ranking of metals is the calculation's, and may not hold in real contacts. The 25 electron barriers that were calculated at 0.6 eV or less, with 1.5 eV or more for holes, were 0.5 eV too low on average. About a fifth of the library was added after this comparison: most of its magnets, ordered alloys and semimetals, every crystal of over 24 atoms, and those with Pr, Nd or a noble gas. Eleven electron barriers with those metals, seven of them Cr's, were then 0.77 eV off, or 0.43 without Cr on BN, which was 2.2 eV too low. Three more were stopped unfinished.", "properties": {"electron barrier": {"bar": "missed, with an error in a change of substrate of 0.63 eV, against a bar of 0.40 and 1.31 for predicting no change", "least_change_taken_as_resolved": "0.65 eV"}, "hole barrier": {"bar": "missed, with an error in a change of substrate of 0.80 eV, against a bar of 0.40 and 1.71 for predicting no change", "least_change_taken_as_resolved": "0.8 eV"}}, "failed": {"a barrier's change between two metals on one substrate": "an error of 0.44 eV, against a bar of 0.40 and 0.38 for predicting no change", "work of separation": "an error in a change of 1.04 J/m², against a bar of 0.45 and 0.54 for predicting no change"}}, "known_limit": "Against measurements of liquid metals on crystals with a gap, this method's works of separation did worse than predicting no change. They are those of ideal, clean faces, and can be many times the measured ones, above all on diamond, SiC and nitrides. Our DFT code often warns that a k-mesh, which is shifted off Γ, lacks the crystal's symmetry. For 107 bulk crystals with that warning, the HSE06 gaps were within 0.1 eV of VASP's. Its effect on the slabs is untested.", "warnings": ["Nothing tests how far the two crystals would react in time, or whether this interface could be grown. Other faces, endings or oxygen contents can give very different values."], "caution": "Some of these results are doubtful; see the notes after them.", "substrate": {"formula": "Ca4Sb2O", "space_group": "I4/mmm", "lattice_lengths_A": [4.679, 4.679, 16.253], "face": "(001)", "cells_in_the_ending": 1, "outer_planes_before_relaxing": "Ca, Sb at 0.4 Å, Ca₂O at 2.7 Å", "on_the_relaxed_bare_face": "each element's outermost atom lies at a depth of 0.0 Å for Ca, 0.2 Å for Sb and 2.5 Å for O", "hse06_gap_eV": 1.36, "r2scan_rvv10_gap_without_spin_orbit_coupling_eV": 1.24, "spin_orbit_coupling_included": true, "bare_ionisation_energy_eV": 4.02, "bare_electron_affinity_eV": 2.66}, "film": {"formula": "InTe", "space_group": "Fm-3m", "lattice_lengths_A": [6.197, 6.197, 6.197], "face": "(100)", "cells_in_the_ending": 1, "outer_planes_before_relaxing": "InTe, InTe at 3.1 Å", "on_the_relaxed_bare_face": "each element's outermost atom lies at a depth of 0.0 Å for Te and 0.4 Å for In", "note": "The lattice lengths are the unstrained crystal's, and the bare levels the strained film's.", "bare_work_function_eV": 4.28}, "fit": "5 cells of InTe(100) on 4 of Ca₄Sb₂O(001), with [031] along [010], in 87.6 Å² and 124 atoms; the film is strained by −4.5% and −4.5% in the plane and +2.5% along its normal", "values": {"electron_barrier_eV": 0.78, "hole_barrier_eV": 0.58, "work_of_separation_J_per_m2": 0.49, "shortest_distance_across_A": 2.95, "interface_dipole_eV": 0.84}, "standard_errors": {}, "definitions": {"electron_barrier_eV": "The substrate's conduction edge less the Fermi level.", "hole_barrier_eV": "The Fermi level less the substrate's valence edge.", "work_of_separation_J_per_m2": "The energy to part the interface into two relaxed slabs, with the film still strained.", "shortest_distance_across_A": "The shortest distance between an atom of the substrate and one of the film.", "interface_dipole_eV": "How far joining raises the film's levels against the substrate's, from where a common vacuum level puts them."}, "search": ["the learned potential PET-MAD, with D3's dispersion, relaxed 32 placings, and has a work of separation of 0.51 J/m² for this one", "Ca₄Sb₂O ends, before relaxing and in one cell of its face, in Ca, Sb at 0.4 Å, Ca₂O at 2.7 Å", "InTe ends, before relaxing and in one cell of its face, in InTe, InTe at 3.1 Å"], "other_endings": [], "bonding": "shortest distance across 2.95 Å (In–Sb, the film's atom first); contacts within 1.17 times their covalent radii and 0.7 Å of both atoms' shortest: In–Sb 2.3 per nm² at 2.95–3.03 Å, Te–Ca 4.6 per nm² at 3.29–3.58 Å, In–Ca 4.6 per nm² at 3.45–3.59 Å", "structure": {"cell_A": [[9.358, 0.0, 0.0], [0.0, 9.358, 0.0], [0.0, 0.0, 48.0]], "symbols": "Ca Sb Ca Ca O Sb Ca Ca Sb Ca Ca O Sb Ca Ca Sb Ca Ca O Sb Ca Ca Sb Ca Ca O Sb Ca Ca Sb Ca Ca O Sb Ca Ca Sb Ca Ca O Sb Ca Ca Sb Ca Ca O Sb Ca Ca Sb Ca Ca O Sb Ca Ca Sb Ca Ca O Sb Ca Ca Sb Ca Ca O Sb Ca Ca Sb Ca Ca O Sb Ca Ca Sb Ca Ca O Sb Ca In Te In Te In Te In Te In Te In Te In Te In Te In Te In Te In Te In Te In Te In Te In Te In Te In Te In Te In Te In Te", "substrate_atoms": 84, "positions_from_the_learned_potential_A": [[0.0, 9.36, 6.76], [2.34, 2.34, 7.0], [2.34, 4.68, 9.29], [4.68, 2.34, 9.29], [4.68, 4.68, 9.23], [2.34, 2.34, 11.56], [4.68, 4.68, 11.98], [2.34, 2.34, 14.73], [4.68, 4.68, 15.15], [4.68, 2.34, 17.42], [2.34, 4.68, 17.42], [2.34, 2.34, 17.42], [4.68, 4.68, 19.68], [2.34, 2.34, 20.1], [0.0, 0.0, 22.86], [2.34, 2.34, 23.28], [2.37, 9.35, 25.54], [0.03, 2.34, 25.55], [9.34, 9.35, 25.65], [2.39, 2.31, 27.77], [4.58, 4.63, 28.11], [0.0, 4.68, 6.76], [2.34, 7.02, 7.0], [2.34, 9.35, 9.29], [4.68, 7.02, 9.29], [4.68, 9.36, 9.23], [2.34, 7.02, 11.56], [4.68, 9.36, 11.98], [2.34, 7.02, 14.73], [4.68, 9.36, 15.15], [4.68, 7.02, 17.42], [2.34, 9.36, 17.42], [2.34, 7.02, 17.42], [4.68, 9.36, 19.68], [2.34, 7.02, 20.1], [0.0, 4.68, 22.86], [2.34, 7.02, 23.28], [2.35, 4.67, 25.51], [0.02, 7.03, 25.53], [9.35, 4.68, 25.62], [2.33, 7.02, 27.76], [4.59, 9.31, 28.59], [4.68, 9.36, 6.76], [7.02, 2.34, 7.0], [7.02, 4.68, 9.29], [0.0, 2.34, 9.29], [9.36, 4.68, 9.23], [7.02, 2.34, 11.56], [9.36, 4.68, 11.98], [7.02, 2.34, 14.73], [9.36, 4.68, 15.15], [9.36, 2.34, 17.42], [7.02, 4.68, 17.42], [7.02, 2.34, 17.42], [9.36, 4.68, 19.68], [7.02, 2.34, 20.1], [4.68, 0.0, 22.86], [7.02, 2.34, 23.28], [6.99, 9.36, 25.55], [4.67, 2.31, 25.52], [4.69, 0.0, 25.31], [7.05, 2.36, 27.82], [0.09, 4.72, 28.16], [4.68, 4.68, 6.76], [7.02, 7.02, 7.0], [7.02, 9.35, 9.29], [0.0, 7.02, 9.29], [9.36, 9.36, 9.23], [7.02, 7.02, 11.56], [9.36, 9.36, 11.98], [7.02, 7.02, 14.73], [9.36, 9.36, 15.15], [9.36, 7.02, 17.42], [7.02, 9.36, 17.42], [7.02, 7.02, 17.42], [9.36, 9.36, 19.68], [7.02, 7.02, 20.1], [4.68, 4.68, 22.86], [7.02, 7.02, 23.28], [7.02, 4.68, 25.55], [4.66, 7.04, 25.53], [4.68, 4.67, 25.58], [6.95, 7.04, 27.8], [0.07, 0.01, 28.17], [4.85, 3.85, 40.77], [5.78, 6.65, 41.24], [5.8, 6.66, 38.13], [4.87, 3.85, 37.76], [4.93, 3.92, 34.37], [5.84, 6.68, 34.8], [6.01, 6.66, 30.67], [4.91, 3.87, 31.26], [6.72, 0.1, 40.77], [7.66, 2.91, 41.24], [7.67, 2.91, 38.13], [6.74, 0.11, 37.76], [6.73, 0.09, 34.39], [7.65, 2.87, 34.8], [7.59, 2.79, 30.71], [6.7, 0.08, 31.35], [1.1, 1.98, 40.77], [2.04, 4.78, 41.24], [2.06, 4.78, 38.13], [1.12, 1.98, 37.76], [1.03, 1.96, 34.33], [2.07, 4.78, 34.7], [2.13, 4.79, 31.67], [1.04, 1.96, 31.35], [2.98, 7.59, 40.77], [3.91, 1.04, 41.24], [3.93, 1.04, 38.13], [3.0, 7.59, 37.76], [3.08, 7.59, 34.36], [3.9, 1.08, 34.77], [3.88, 1.13, 31.82], [3.12, 7.63, 31.4], [8.59, 5.72, 40.77], [0.17, 8.52, 41.24], [0.19, 8.53, 38.13], [8.61, 5.72, 37.76], [8.56, 5.63, 34.32], [0.2, 8.46, 34.69], [0.24, 8.43, 31.69], [8.67, 5.6, 31.24]], "relaxed_positions_A": [[0.0, 9.36, 6.76], [2.34, 2.34, 7.0], [2.34, 4.68, 9.29], [4.68, 2.34, 9.29], [4.68, 4.68, 9.23], [2.34, 2.34, 11.56], [4.68, 4.68, 11.98], [2.34, 2.34, 14.73], [4.68, 4.68, 15.15], [4.68, 2.34, 17.42], [2.34, 4.68, 17.42], [2.34, 2.34, 17.42], [4.68, 4.68, 19.68], [2.34, 2.34, 20.1], [0.0, 0.0, 22.86], [2.34, 2.34, 23.28], [2.37, 9.36, 25.55], [0.03, 2.33, 25.56], [9.35, 9.36, 25.62], [2.39, 2.31, 27.79], [4.6, 4.64, 28.13], [0.0, 4.68, 6.76], [2.34, 7.02, 7.0], [2.34, 9.35, 9.29], [4.68, 7.02, 9.29], [4.68, 9.36, 9.23], [2.34, 7.02, 11.56], [4.68, 9.36, 11.98], [2.34, 7.02, 14.73], [4.68, 9.36, 15.15], [4.68, 7.02, 17.42], [2.34, 9.36, 17.42], [2.34, 7.02, 17.42], [4.68, 9.36, 19.68], [2.34, 7.02, 20.1], [0.0, 4.68, 22.86], [2.34, 7.02, 23.28], [2.35, 4.67, 25.52], [0.02, 7.03, 25.54], [9.36, 4.68, 25.63], [2.35, 7.01, 27.79], [4.61, 9.31, 28.63], [4.68, 9.36, 6.76], [7.02, 2.34, 7.0], [7.02, 4.68, 9.29], [0.0, 2.34, 9.29], [9.36, 4.68, 9.23], [7.02, 2.34, 11.56], [9.36, 4.68, 11.98], [7.02, 2.34, 14.73], [9.36, 4.68, 15.15], [9.36, 2.34, 17.42], [7.02, 4.68, 17.42], [7.02, 2.34, 17.42], [9.36, 4.68, 19.68], [7.02, 2.34, 20.1], [4.68, 0.0, 22.86], [7.02, 2.34, 23.28], [6.99, 9.35, 25.55], [4.66, 2.31, 25.52], [4.69, 0.0, 25.3], [7.04, 2.35, 27.81], [0.08, 4.72, 28.16], [4.68, 4.68, 6.76], [7.02, 7.02, 7.0], [7.02, 9.35, 9.29], [0.0, 7.02, 9.29], [9.36, 9.36, 9.23], [7.02, 7.02, 11.56], [9.36, 9.36, 11.98], [7.02, 7.02, 14.73], [9.36, 9.36, 15.15], [9.36, 7.02, 17.42], [7.02, 9.36, 17.42], [7.02, 7.02, 17.42], [9.36, 9.36, 19.68], [7.02, 7.02, 20.1], [4.68, 4.68, 22.86], [7.02, 7.02, 23.28], [7.02, 4.69, 25.55], [4.66, 7.04, 25.53], [4.68, 4.67, 25.58], [6.98, 7.04, 27.77], [0.06, 0.01, 28.19], [4.82, 3.84, 40.87], [5.76, 6.65, 41.34], [5.78, 6.65, 38.23], [4.84, 3.84, 37.87], [4.9, 3.92, 34.43], [5.82, 6.68, 34.85], [5.98, 6.66, 30.61], [4.96, 3.88, 31.31], [6.69, 0.1, 40.87], [7.63, 2.9, 41.34], [7.65, 2.91, 38.23], [6.71, 0.1, 37.87], [6.71, 0.11, 34.48], [7.63, 2.89, 34.85], [7.6, 2.73, 30.68], [6.61, 0.08, 31.44], [1.08, 1.97, 40.87], [2.01, 4.78, 41.34], [2.03, 4.78, 38.23], [1.1, 1.97, 37.87], [1.01, 1.97, 34.36], [2.03, 4.8, 34.68], [2.15, 4.82, 31.63], [1.05, 2.0, 31.39], [2.95, 7.58, 40.87], [3.89, 1.03, 41.34], [3.9, 1.04, 38.23], [2.97, 7.59, 37.87], [3.06, 7.6, 34.41], [3.87, 1.07, 34.86], [3.85, 1.18, 31.91], [3.13, 7.69, 31.46], [8.56, 5.71, 40.87], [0.14, 8.52, 41.34], [0.16, 8.52, 38.23], [8.59, 5.72, 37.87], [8.54, 5.64, 34.33], [0.17, 8.48, 34.58], [0.22, 8.41, 31.5], [8.62, 5.52, 31.29]], "largest_force_eV_per_A": 0.069}, "notes_on_the_results": {"warnings": ["In the joined cell, through much of the slab of InTe, some distances between neighbours have changed by about 0.3 Å beyond any strain, so it may no longer have the structure that is named."]}, "run_times": ["structure search with the learned potential PET-MAD and D3 (124 atoms): 115 s on 16 vCPUs (AMD EPYC).", "r²SCAN+rVV10 potentials and edges of a bulk crystal in our DFT code (7 atoms): 9 s on 16 vCPUs (AMD EPYC).", "HSE06 band edges of a bulk crystal in our DFT code (7 atoms): 9 s on 16 vCPUs (AMD EPYC).", "r²SCAN+rVV10 relaxation of a slab in our DFT code, 3 runs (40 to 124 atoms): 27 to 282 s each on 16 vCPUs (AMD EPYC).", "r²SCAN+rVV10 single point of a slab in our DFT code, 3 runs (40 to 124 atoms): 55 to 438 s each on 16 vCPUs (AMD EPYC, Intel Xeon)."]}